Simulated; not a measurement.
{"formula": "Sc2HfC2", "space_group": "R-3m", "property": "phonon-limited electrical resistivity", "method": {"name": "An attempt at harmonic phonons and their coupling to the electrons by linear response in r²SCAN, without spin–orbit coupling, and then at the Boltzmann equation, whose result our own script scales to the converged plasma energy", "program": "dft", "known_error": "In our tests, several metals that have been made had an imaginary phonon in PBEsol, and of the 48 that didn't, three had one in r²SCAN."}, "notes": ["The DFT code relaxed the crystal again in r²SCAN, where its volume is the same. Linear response gave its harmonic phonons and their coupling to the electrons, on a mesh that stands for a supercell 17 Å wide. The electrons' smearing of 0.4 eV, with which the phonons were calculated, can hide a weak charge-density wave. For the sums over the Fermi surface, the phonons and their coupling were interpolated onto a much denser mesh."], "caution": "Some of these results are doubtful; see the notes after them.", "structure": {"cell": {"a": 3.305, "c": 25.206}, "sites": [["Sc", "6c", 0, 0, 0.2324], ["Hf", "3a", 0, 0, 0], ["C", "6c", 0, 0, 0.3877]], "relaxed_in": "r²SCAN", "starting_structure": "a guess, made by putting other elements into another crystal's structure, and relaxing or resizing it with learned potentials"}, "values": {"resistivity_300K_microohm_cm": null}, "ground_state": {"method": "r²SCAN", "program": "dft", "energy_above_hull_meV_per_atom": 7, "magnetic_order": "none"}, "notes_on_the_results": {"notes": ["No value is given. Its phonons are real at the calculated wavevectors but come out imaginary between them, as they do in a crystal that is nearly unstable, or on a mesh that is too coarse. One such is 1.7i meV, which may be a real instability or the interpolation's fault. There were 5 runs, in which the phonons' mesh, the k-points and the Fermi surface's mesh stood for supercells of the following widths. At 11, 34 and 91 Å, some phonons came out imaginary between the calculated wavevectors, and λ was 0.17. At 13, 38 and 102 Å, some phonons came out imaginary between the calculated wavevectors, and λ was 0.18. At 16, 32 and 95 Å, some phonons came out imaginary between the calculated wavevectors. At 17, 35 and 105 Å, some phonons came out imaginary between the calculated wavevectors, and λ was 0.18. At 21, 42 and 125 Å, some phonons came out imaginary between the calculated wavevectors. No larger mesh was tried, by our limits on a calculation's memory and time. The last run that gave numbers is the one at 17, 35 and 105 Å.", "The run's numbers follow all the same. They may be far off.", "By the Boltzmann equation, phonons give a perfect crystal 15.7 μΩ cm at 300 K, as the inverse of its mean conductivity. It is 11.0 in the plane of a and b, and 106 along c.", "Carriers, in r²SCAN: a plasma energy of 3.37 eV, 0.39 states per eV per atom at the Fermi level, and a root mean square speed of 0.42 × 10⁶ m/s. The plasma energy is a root mean square over directions. It is 4.03 in the plane of a and b, and 1.28 along c.", "Scattering: λ = 0.18, and λ_tr = 0.20 with each collision counted by how much it turns the current. Half of λ_tr comes from phonons under 32.0 meV. The lifetime, by Drude's formula, is 27.4 fs.", "In μΩ cm, the resistivity is 1207 λ_tr over the square of the plasma energy in eV, times 0.81 for how fully 300 K excites the phonons, and times 0.93 for the rest: the current favours the states that scatter least, and the bands change within kT of the Fermi level. With only the temperature and the phonons' excitation changed, as in Ziman's formula, it rises by 0.458% per K at 300 K, and falls to 1.33 μΩ cm at 77 K, where that formula errs high. Half of the resistivity at 77 K comes from phonons under 16.1 meV.", "The mean free path, weighted by the current, is 13.0 nm. A square wire 8 nm wide along a, the best of three directions at right angles, would have 22.2 μΩ cm, if its walls scatter every electron diffusely. Wires in other directions may differ: in our two tests on cubic metals, they gave up to 7% more in NiAl, and about twice as much in ReO₃.", "By Drude's formula, the resistivity is scaled from the plasma energy on the Fermi surface's mesh to the converged one. The mean free path isn't scaled, and its change with the mesh isn't given. With an eighth of the points on the mesh for the Fermi surface, the resistivity comes out within 1%, and the wire's differs by under 1%. The full mesh's density of states is within 3% of the converged one. These numbers are from the run at 17, 35 and 105 Å. At q = (0, 0, 1.5) and q = (0.5, 0, 0.5) in the reciprocal axes of the cell that is given, where a distortion would double the primitive cell, the phonons are merely interpolated, so an instability there could be missed. The usual correction of the interpolated phonons, from a finer mesh of k-points, couldn't be had, so they are interpolated plainly, which can put λ a fifth or more off."]}, "run_times": {"this_property": ["r²SCAN single point, 2 runs (5 atoms): 5 s (121 k-points) and 14 s (1,250 k-points) on 4 vCPUs (Intel Xeon).", "r²SCAN relaxation (5 atoms, 578 k-points, 5 steps): 15 s on 4 vCPUs (Intel Xeon).", "r²SCAN DFPT electron–phonon coupling with its ground state, Boltzmann resistivity and Eliashberg equations (5 atoms, 432 k-points, 16-point q-mesh, 8,192-point fine k- and q-mesh): 18 min on 16 vCPUs (Intel Xeon).", "r²SCAN DFPT electron–phonon coupling with its ground state, Boltzmann resistivity and Eliashberg equations, 2 runs (5 atoms): 18 min (675 k-points, 25-point q-mesh, 12,800-point fine k- and q-mesh) and 25 min (512 k-points, 64-point q-mesh, 13,824-point fine k- and q-mesh) on 60 vCPUs (Intel Xeon).", "r²SCAN DFPT electron–phonon coupling with its ground state, Boltzmann resistivity and Eliashberg equations, completed despite an imaginary phonon, 2 runs (5 atoms): 46 min (392 k-points, 49-point q-mesh, 10,584-point fine k- and q-mesh) and 64 min (800 k-points, 100-point q-mesh, 21,600-point fine k- and q-mesh) on 60 vCPUs (Intel Xeon).", "Together these used 157 vCPU-hours."]}}